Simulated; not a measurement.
{"formula": "Sc4Ru3Ag", "space_group": "P4/mmm", "property": "orbital make-up of the electronic states", "method": {"name": "r²SCAN, with Löwdin's projections of the states", "program": "our DFT code", "known_error": "In our tests on 61 crystals, our DFT code and VASP agreed within 0.05 eV on a centre and 1 point on a share nine times in ten, but another choice of orbitals often changes a share by 10 to 60% of itself, and typically moves a centre by 0.1 eV, or by 0.3 for an early metal's d and 0.7 for a metal's p."}, "notes": ["Our DFT code projects the states on free atoms' orbitals, made orthogonal by Löwdin's method, and our own script averages over energy, so counts and shares are approximate.", "A shell's centre is the mean energy of the middle 80% of its filled states, over all its element's atoms, and its marks are the means around their 10% and 90% points. Its count includes its share of the bonds, so a formally empty shell has one too.", "Energies are from the Fermi level, and states are counted down to −12 eV, or −17 for Sc 3d. A shell may have gaps between its marks, so its centre is a mean and needn't be a level. Weight in a distant band can pull a mark far out, and the centre too.", "Densities of states are of both spins, and are converged to about 5%, except beside narrow peaks and in dips. Those at the Fermi level are averaged over about 0.1 eV, so beside a steep edge they take in its tail.", "The rest of the states lies in shells that aren't named, such as most elements' outer s, or in no orbital, as between the atoms. Most metals' empty p shells aren't projected on, so their neighbours' counts and shares take in part of that weight.", "The d shell of Sc is wide enough to take in part of the neighbours' states, so its weight in the filled states and at the Fermi level can be too high."], "structure": {"cell": {"a": 4.565, "c": 6.525}, "sites": [["Sc", "4i", 0, 0.5, 0.2374], ["Ru", "1a", 0, 0, 0], ["Ru", "1b", 0, 0, 0.5], ["Ru", "1c", 0.5, 0.5, 0], ["Ag", "1d", 0.5, 0.5, 0.5]], "relaxed_in": "r²SCAN", "starting_structure": "a guess, made by putting other elements into a known structure and scaling its cell"}, "values": {"filled_shells": {"Sc 3d": {"electrons_per_atom": 1.8, "centre_eV": -1.84, "lower_mark_eV": -3.8, "upper_mark_eV": -0.4}, "Ru 4d": {"electrons_per_atom": 7.6, "centre_eV": -1.76, "lower_mark_eV": -3.0, "upper_mark_eV": -0.8}, "Ag 4d": {"electrons_per_atom": 9.7, "centre_eV": -5.58, "lower_mark_eV": -5.7, "upper_mark_eV": -5.0}}, "states_at_the_fermi_level_per_eV_per_atom": 0.47, "mean_states_per_eV_per_atom_in_ranges_from_the_fermi_level": {"−1.5 to 0 eV": 1.14, "−0.3 to 0 eV": 0.5, "0 to 0.3 eV": 0.34, "0 to 1.5 eV": 0.41}, "shares_at_the_fermi_level_percent": {"Sc 3d": 46, "Ru 4d": 23, "Ag 4d": 1, "the rest": 30}, "states_at_the_fermi_level_per_eV_per_atom_of_its_element": {"Sc 3d": 0.43, "Ru 4d": 0.29, "Ag 4d": 0.055}}, "ground_state": {"method": "r²SCAN", "program": "our DFT code", "energy_above_hull_meV_per_atom": 10, "magnetic_order": "none"}, "notes_on_the_results": {"notes": ["Within 1.5 eV of the Fermi level the density of states, per eV and atom and averaged over about 0.1 eV, is highest (2.29) at the lower end of that range. Within 1.5 eV of the Fermi level it is lowest (0.30) at +0.25 eV."]}, "run_times": {"this_property": ["Our DFT code, r²SCAN single point with density of states (8 atoms, 384 k-points, 2,250-point k-mesh for the density of states): 13 s on 16 vCPUs (AMD EPYC)."]}}